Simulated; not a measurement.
{"series": "Ordered monolayers: R–NH₂ → RNH₂*; bare Ag(111); 4.63 molecules per nm²", "what_changes": "the tail", "about": "These values are gathered from the members' own records, and the series may have further members that aren't given here. A pair of members is compared in the methods that have both. The methods disagree on it if two put it in opposite orders, each by more than any stated margin, and it's otherwise too close to tell if one is within that margin. Signs are counted likewise. A percentage is null where the mean size is within the margin. Agreement between methods doesn't show that they're right.", "quantities": [{"quantity": "the energy of the equation, per molecule, in eV", "methods_and_checks": ["Plane-wave PAW DFT in VASP 6.6.1, at 0 K with no vibrations. rev-vdW-DF2 relaxed the structures, and r²SCAN+rVV10, optB88-vdW and BEEF-vdW are single points on those. These calculations missed our marks against measured monolayers, as their changes of work function are off by 69 to 87%, mostly too negative, and their energies are unchecked. A second, harder search of 55 random layers found a packing over 0.1 eV lower for 3 of them, by up to 0.3 eV (16%). It moved their changes of work function, which depend strongly on the packing, by about 0.14 eV (12%) on average, and by up to 1.6 eV."], "members": [{"member": "R = butyl", "rev-vdW-DF2": -0.7, "r²SCAN+rVV10": -0.78, "optB88-vdW": -0.86, "BEEF-vdW": -0.44}, {"member": "R = octyl", "rev-vdW-DF2": -1.03, "r²SCAN+rVV10": -1.13, "optB88-vdW": -1.34, "BEEF-vdW": -0.69}, {"member": "R = dodecyl", "rev-vdW-DF2": -1.37, "r²SCAN+rVV10": -1.48, "optB88-vdW": -1.82, "BEEF-vdW": -0.92}, {"member": "R = octadecyl", "rev-vdW-DF2": -1.88, "r²SCAN+rVV10": -2.0, "optB88-vdW": -2.54, "BEEF-vdW": -1.29}], "agreement": {"margin": 0.1, "all methods": {"on_each_member's_sign": {"agree": 4, "disagree": 0}, "on_each_pair's_order": {"agree": 6, "disagree": 0}}, "r²SCAN+rVV10 against rev-vdW-DF2": {"on_each_member's_sign": {"agree": 4, "disagree": 0}, "on_each_pair's_order": {"agree": 6, "disagree": 0}, "mean_difference": -0.102, "mean_absolute_difference_as_percent_of_the_mean_size": 8.2, "mean_absolute_difference_in_changes_between_members_as_percent_of_their_mean_size": 3.4}, "optB88-vdW against rev-vdW-DF2": {"on_each_member's_sign": {"agree": 4, "disagree": 0}, "on_each_pair's_order": {"agree": 6, "disagree": 0}, "mean_difference": -0.395, "mean_absolute_difference_as_percent_of_the_mean_size": 31.7, "mean_absolute_difference_in_changes_between_members_as_percent_of_their_mean_size": 42.3}, "BEEF-vdW against rev-vdW-DF2": {"on_each_member's_sign": {"agree": 4, "disagree": 0}, "on_each_pair's_order": {"agree": 6, "disagree": 0}, "mean_difference": 0.41, "mean_absolute_difference_as_percent_of_the_mean_size": 32.9, "mean_absolute_difference_in_changes_between_members_as_percent_of_their_mean_size": 28.4}}}, {"quantity": "the change of work function, in eV", "methods_and_checks": ["Plane-wave PAW DFT in VASP 6.6.1, at 0 K with no vibrations. rev-vdW-DF2 relaxed the structures, and r²SCAN+rVV10, optB88-vdW and BEEF-vdW are single points on those. These calculations missed our marks against measured monolayers, as their changes of work function are off by 69 to 87%, mostly too negative, and their energies are unchecked. A second, harder search of 55 random layers found a packing over 0.1 eV lower for 3 of them, by up to 0.3 eV (16%). It moved their changes of work function, which depend strongly on the packing, by about 0.14 eV (12%) on average, and by up to 1.6 eV."], "members": [{"member": "R = butyl", "rev-vdW-DF2": -2.36, "r²SCAN+rVV10": -2.39, "optB88-vdW": -2.36, "BEEF-vdW": -2.25}, {"member": "R = octyl", "rev-vdW-DF2": -2.45, "r²SCAN+rVV10": -2.46, "optB88-vdW": -2.47, "BEEF-vdW": -2.34}, {"member": "R = dodecyl", "rev-vdW-DF2": -2.45, "r²SCAN+rVV10": -2.47, "optB88-vdW": -2.49, "BEEF-vdW": -2.36}, {"member": "R = octadecyl", "rev-vdW-DF2": -2.45, "r²SCAN+rVV10": -2.46, "optB88-vdW": -2.45, "BEEF-vdW": -2.34}], "agreement": {"margin": 0.3, "all methods": {"on_each_member's_sign": {"agree": 4, "disagree": 0}, "on_each_pair's_order": {"agree": 0, "disagree": 0, "too_close_to_tell": 6}}, "r²SCAN+rVV10 against rev-vdW-DF2": {"on_each_member's_sign": {"agree": 4, "disagree": 0}, "on_each_pair's_order": {"agree": 0, "disagree": 0, "too_close_to_tell": 6}, "mean_difference": -0.0175, "mean_absolute_difference_as_percent_of_the_mean_size": 0.7, "mean_absolute_difference_in_changes_between_members_as_percent_of_their_mean_size": null}, "optB88-vdW against rev-vdW-DF2": {"on_each_member's_sign": {"agree": 4, "disagree": 0}, "on_each_pair's_order": {"agree": 0, "disagree": 0, "too_close_to_tell": 6}, "mean_difference": -0.015, "mean_absolute_difference_as_percent_of_the_mean_size": 0.6, "mean_absolute_difference_in_changes_between_members_as_percent_of_their_mean_size": null}, "BEEF-vdW against rev-vdW-DF2": {"on_each_member's_sign": {"agree": 4, "disagree": 0}, "on_each_pair's_order": {"agree": 0, "disagree": 0, "too_close_to_tell": 6}, "mean_difference": 0.105, "mean_absolute_difference_as_percent_of_the_mean_size": 4.3, "mean_absolute_difference_in_changes_between_members_as_percent_of_their_mean_size": null}}}]}